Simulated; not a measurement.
{"reaction": "MoOCl4 + Si2H6 → MoH(O)Cl3 + SiH3SiH2Cl", "what": "Exchange of ligands in the gas: Cl on Mo changes places with H on the Si of Si2H6.", "about": "One reaction of two uncharged molecules in the gas. The first is a precursor for atomic layer or chemical vapour deposition, a fragment of one or the product of its earlier exchanges, and the other a co-reactant, etchant, by-product or radical that it may meet. Such reactions run where doses overlap, and are only analogues of those on a surface. The reaction was listed by rule, so the same pair may react faster in another way, and its molecules may never have been made. Each is taken as a monomer, though some, such as BH3 and many of Al's, dimerise. Formulas show which atoms are joined, and no multiple bonds.", "method": {"program": "PySCF 2.15.1, in Gaussian basis sets with density fitting. Elements beyond Kr have scalar-relativistic core potentials, and lighter ones no relativity.", "search": "The learned potential OrbMol-v2 searched each molecule's shapes, conformers and spins. It sought the path from random guesses with the bonds half made, and by drawing the free molecules together, and followed each saddle down on both sides. Isomers of one complex are taken to interconvert freely.", "structures": "The lowest few forms of each molecule and the lowest path's saddles were relaxed in ωB97X-D3(BJ), in def2-TZVP with def2-SVP on C and H. So were that path's intermediates, and the reactants' complex and the deepest one where the potential binds them by over 34 kJ/mol, in one whole spin. That functional also gave the harmonic vibrations (by finite differences), the dipoles, the Mayer bond orders and the Hirshfeld charges, whose free atoms are spherical, spin-restricted Hartree–Fock ones.", "energies": "Single points on those structures in def2-TZVPD, with no counterpoise correction. ωB97M-V is the main method, and each molecule has the spin that is lowest in it. Open shells are unrestricted, and so is a singlet saddle, pair's complex or molecule with a partly filled d shell, where ωB97X-D3(BJ) finds that lower. Those states were tested for stability only in that functional, from which the others start. The d⁰ molecules of Cr, Ru and Os were tested too, unless a doubt says otherwise, but are taken as open shells only where all four functionals prefer that by 8 kJ/mol or more, since exact exchange favours it. Other singlet molecules are restricted and untested. r²SCAN has no exact exchange, and usually puts barriers too low. Spin–orbit coupling is left out, but for the levels of free O, OH and halogen atoms, which are from separate first-order PBE0 runs in our DFT code.", "CCSD(T)": "On restricted Hartree–Fock orbitals with a frozen core, in def2-TZVPP, plus MP2's change on going to def2-QZVPP. It isn't extrapolated to a complete basis. Transition metals' outer s and p shells, and the d shells of Ga to Br and In to I, are correlated in these valence bases with no counterpoise correction, which overbinds their saddles and complexes (by up to 26 kJ/mol, or 39%, in a few tests in MP2).", "thermal_terms": "Ideal gases at 1 bar, of rigid rotors with unscaled harmonic vibrations, each in one conformer. The entropy of modes under about 100 cm⁻¹ is damped by Grimme's formula. All the methods share these terms.", "rates": "Transition-state theory from the free reactants over each saddle, with Eckart's tunnelling. That is in series with their meeting, as hard spheres 5 Å across, and with the products' parting, by detailed balance with such a meeting (or for a single product, with its falling apart at kT/h). They're forward rates, in the limit of high pressure, with any complex in a steady state. An error of 10 kJ/mol changes one eightfold at 300 °C. The shared entropies' error can be tenfold too, and isn't in the spread."}, "known_errors": ["Against measurements on small molecules, ωB97M-V missed three of our five marks. Its reaction enthalpies are off by 7 kJ/mol on average (8%) in 27 cases with no transition metal, which passed, and by 20 (24%) in 14 with one, which missed. Its 16 rates of abstraction are off threefold on average, which passed. Its 12 other rates are off twentyfold, and their changes between like cases by 106%, which missed. The worst are its only two of transition metals: Ti(NMe2)4 with NH3 is ten million times too slow, for no known reason, and Fe(CO)4 with H2, which changes spin, 20,000 times too fast. Its 20 activation energies are off by 7 kJ/mol (42%), which missed. In that order CCSD(T), which lacks that Ti case, is off by 6%, 16%, elevenfold, eightfold and 21%. Four more cases have no calculated rate. Nearly all the rates are of silanes and germanes, and none is of Mo, W, Ru, Rh or Ir, nor of an exchange between centres, a silylation, an addition to an oxo or a transfer of O.", "In 47 random cases with a rate, most of them small, a separate search from other random starts gave one over ten times higher in 1 (2%), by 300,000 times, and over ten times lower in 2.", "DFT refines only the potential's lowest saddle for a stage, unless that fails. "], "molecules": {"MoOCl4": {"spin": "singlet", "reacting_bonds": ["Mo–Cl 2.27 Å, order 1.09"], "charges_e": ["Mo +0.82"], "dipole_D": 0.01, "symmetry_number": 4}, "Si2H6": {"spin": "singlet", "reacting_bonds": ["Si–H 1.49 Å, order 0.95"], "charges_e": ["Si +0.20"], "dipole_D": 0.0, "symmetry_number": 6}, "MoH(O)Cl3": {"spin": "singlet", "reacting_bonds": ["Mo–H 1.66 Å, order 0.90"], "charges_e": ["Mo +0.76"], "dipole_D": 0.32, "symmetry_number": 1}, "SiH3SiH2Cl": {"spin": "singlet", "reacting_bonds": ["Si–Cl 2.06 Å, order 1.11"], "charges_e": ["Si +0.25"], "dipole_D": 1.44, "symmetry_number": 1}}, "reaction_enthalpy_at_298_K_kJ_mol": {"ωB97M-V": -45.7, "PW6B95-D3(BJ)": -29.8, "PBE0-D3(BJ)": -32.1, "r²SCAN-D4": -17.4, "CCSD(T)": -35.1, "range": "28.3 kJ/mol, 88% of their mean size", "signs": "agree"}, "of_which_zero_point_kJ_mol": 3.1, "reaction_entropy_at_298_K_J_mol_K": 33.1, "ωB97M-V_reaction_free_energy_at_1_bar_kJ_mol": {"100 °C": -58.0, "200 °C": -61.2, "300 °C": -64.3, "400 °C": -67.4}, "paths": [{"whole_spin": "singlet", "tries": 192, "path": "The lowest found. A lower one may exist.", "stages": [{"saddle_between": "the reactants' complex and the products' complex, by descents in DFT", "imaginary_mode_cm-1": "158i", "enthalpy_over_the_free_reactants_at_298_K_kJ_mol": {"ωB97M-V": 67.5, "PW6B95-D3(BJ)": 62.1, "PBE0-D3(BJ)": 64.6, "r²SCAN-D4": 76.2, "CCSD(T)": 67.6, "range": "14.1 kJ/mol, 21% of their mean size", "signs": "agree"}, "of_which_zero_point_kJ_mol": 6.2, "entropy_at_298_K_J_mol_K": -160.3, "parting": ["Mo–Cl 2.57 Å, order 0.58", "Si–H 1.64 Å, order 0.40"], "forming": ["Mo–H 1.78 Å, order 0.48", "Si–Cl 2.52 Å, order 0.42"], "other_bonds_between_the_two": ["Mo–Si 3.11 Å, order 0.25"], "charge_on_the_first_reactants_atoms_e": 0.01, "structure_Å": "Mo 0.00 0.00 0.00; Cl 0.81 1.44 -1.50; Cl 1.87 -1.05 0.73; Cl 0.13 -1.77 -1.87; Cl -2.23 0.07 -0.53; O -0.19 0.89 1.36; Si -1.17 -2.89 -0.01; H -0.01 -3.78 0.22; H -1.98 -2.89 1.25; H -0.61 -1.52 0.70; Si -2.59 -3.42 -1.77; H -3.70 -4.26 -1.24; H -1.82 -4.21 -2.76; H -3.15 -2.20 -2.39"}]}], "rates": {"°C": [100, 200, 300, 400], "log10_rate_constant_cm3_per_molecule_and_s": {"ωB97M-V": [-24.3, -22.2, -20.8, -19.8], "PW6B95-D3(BJ)": [-23.6, -21.6, -20.3, -19.4], "PBE0-D3(BJ)": [-23.9, -21.9, -20.6, -19.6], "r²SCAN-D4": [-25.5, -23.2, -21.6, -20.5], "CCSD(T)": [-24.3, -22.2, -20.8, -19.8], "range": [1.9, 1.6, 1.3, 1.1]}, "ωB97M-V_log10_chance_per_collision": [-14.8, -12.8, -11.4, -10.5], "ωB97M-V_limited_at_300_°C_by": "a saddle", "ωB97M-V_tunnelling_factor_at_the_highest_saddle": [1.0, 1.0, 1.0, 1.0]}, "doubts": ["Some of these results are doubtful; see the notes after them."], "notes_on_the_results": {"doubts": ["On the potential the singlet saddle's descent towards the reactants stops in a strained form, about 38 kJ/mol over them. The way between the two wasn't sought, so the barrier may be higher."]}, "run_times": ["search over shapes, conformers and spins, with the learned potential OrbMol-v2, 4 runs (6 to 8 atoms): 12 to 31 s each on 4 vCPUs (AMD EPYC, Intel Xeon).", "ωB97X-D3(BJ) relaxations and vibrations, and single points in four functionals, in PySCF, 2 runs (6 atoms): 203 to 326 s each on 8 vCPUs (AMD EPYC).", "ωB97X-D3(BJ) relaxations and vibrations, and single points in four functionals, in PySCF, 2 runs (8 atoms): 60 to 114 s each on 4 vCPUs (AMD EPYC, Intel Xeon).", "search for a reaction's path, with the learned potential OrbMol-v2, 2 runs (14 atoms): 307 to 343 s each on 16 vCPUs (AMD EPYC, Intel Xeon).", "ωB97X-D3(BJ) saddle search and vibrations, and single points in four functionals, in PySCF (14 atoms): 2,262 s on 16 vCPUs (AMD EPYC).", "CCSD(T) in a triple-zeta basis, and MP2 in that and a quadruple-zeta one, in PySCF (14 atoms): 4,529 s on 32 vCPUs (AMD EPYC).", "CCSD(T) in a triple-zeta basis, and MP2 in that and a quadruple-zeta one, in PySCF, 2 runs (6 atoms): 295 to 504 s each on 8 vCPUs (AMD EPYC).", "CCSD(T) in a triple-zeta basis, and MP2 in that and a quadruple-zeta one, in PySCF, 2 runs (8 atoms): 59 to 179 s each on 4 vCPUs (AMD EPYC)."]}